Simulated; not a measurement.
{"material": "I-42m Ag₂ZnSnS₄(001) on P4₂/mbc PdSe(001)", "family": "junctions of semiconductors and insulators", "design": {"substrate": "PdSe", "film": "Ag2ZnSnS4", "fit": 1}, "method": "One abrupt interface between two stoichiometric slabs in vacuum, at 0 K, with the film strained to the substrate. Indices are on the axes of each space group's standard setting. Each crystal was relaxed beforehand in r²SCAN+rVV10 in VASP. The learned potential PET-MAD ranked its faces and endings, and with D3 chose the arrangement, and but for magnetic metals and some other magnets set the film's thinning and inner displacements and each slab's far face, which DFT holds as they are. r²SCAN+rVV10 in our DFT code (PAW, 480 eV, dipole correction) relaxed up to 6 Å on each side of the interface, and the same atoms of each slab alone, for up to three pairs of endings. The values are those of the pair with the highest work of separation less the cost of its two cuts, which is the potential's less what the bare slabs gain in DFT. Band edges are those of the unstrained bulk crystals in HSE06, plus any spin–orbit shift from r²SCAN in VASP, lined up by the atoms' potentials in each slab's middle, and followed to the interface along any field there.", "check_against_measurements": {"summary": "The valence offsets were compared with published measurements on 103 pairs, whatever face was measured, and the conduction offsets on 40, many of them derived from measured gaps. They were 0.91 and 0.93 eV off (root mean square). Half of the valence offsets were within 0.38 eV, but 19 missed by over 1 eV, and the worst by 3.9 eV. Sorted afterwards, those with a face that is said to be made neutral by a partly filled plane, or with a warning of a field, did no better than predicting no change, and those with a gap of over 6 eV were about 1.2 eV off. The work and the dipole are unchecked. About a fifth of the library was added after this comparison: most of its magnets, ordered alloys and semimetals, every crystal of over 24 atoms, and those with Pr, Nd or a noble gas.", "properties": {"valence offset": {"bar": "missed, with a mean error in a change of 0.92 eV, against a bar of 0.35 and 1.76 for predicting no change", "least_change_taken_as_resolved": "0.95 eV"}, "conduction offset": {"bar": "missed, with a mean error in a change of 0.70 eV, against a bar of 0.35 and 1.42 for predicting no change", "least_change_taken_as_resolved": "0.95 eV"}}}, "warnings": ["Only those faces of PdSe that have small cells were tried, so it may have one of lower energy.", "Nothing tests how far the two crystals would react in time, or whether this interface could be grown. Other faces, endings or oxygen contents can give very different values."], "caution": "Some of these results are doubtful; see the notes after them.", "substrate": {"formula": "PdSe", "space_group": "P4_2/mbc", "lattice_lengths_A": [11.649, 11.649, 7.026], "face": "(001)", "cells_in_the_ending": 1, "outer_planes_before_relaxing": "Pd₄, Pd₄Se₈ at 1.7 Å, Se₄ at 1.9 Å (the cut goes through a plane of Pd₈, and leaves it partly filled, with Pd₄)", "on_the_relaxed_bare_face": "each element's outermost atom lies at a depth of 0.0 Å for Pd and 0.1 Å for Se", "hse06_gap_eV": 0.91, "r2scan_rvv10_gap_without_spin_orbit_coupling_eV": 0.36, "spin_orbit_coupling_included": true, "bare_ionisation_energy_eV": 5.96, "bare_electron_affinity_eV": 5.05}, "film": {"formula": "Ag2ZnSnS4", "space_group": "I-42m", "lattice_lengths_A": [5.451, 5.451, 12.152], "face": "(001)", "cells_in_the_ending": 1, "outer_planes_before_relaxing": "Ag, S₂ at 1.6 Å (the cut goes through a plane of Ag₂, and leaves it partly filled, with Ag)", "on_the_relaxed_bare_face": "each element's outermost atom lies at a depth of 0.0 Å for Ag, 0.5 Å for S, 2.0 Å for Zn and 2.1 Å for Sn", "note": "The lattice lengths are the unstrained crystal's, and the bare levels the strained film's.", "hse06_gap_eV": 1.32, "r2scan_rvv10_gap_without_spin_orbit_coupling_eV": 0.64, "spin_orbit_coupling_included": true, "bare_ionisation_energy_eV": 5.43, "bare_electron_affinity_eV": 4.1}, "fit": "5 cells of Ag₂ZnSnS₄(001) on 1 of PdSe(001), with [2-10] along [100], in 135.7 Å² and 328 atoms; the film is strained by −4.4% and −4.4% in the plane and +5.2% along its normal", "values": {"valence_offset_eV": -0.28, "conduction_offset_eV": 0.14, "work_of_separation_J_per_m2": 1.19, "shortest_distance_across_A": 2.35, "interface_dipole_eV": -0.81, "alignment": "between types I and II, as the two conduction edges are nearly level"}, "standard_errors": {}, "definitions": {"valence_offset_eV": "The film's valence edge less the substrate's.", "conduction_offset_eV": "The film's conduction edge less the substrate's.", "work_of_separation_J_per_m2": "The energy to part the interface into two relaxed slabs, with the film still strained.", "shortest_distance_across_A": "The shortest distance between an atom of the substrate and one of the film.", "interface_dipole_eV": "How far joining raises the film's levels against the substrate's, from where a common vacuum level puts them."}, "search": ["the learned potential PET-MAD, with D3's dispersion, relaxed 32 placings, and has a work of separation of 1.21 J/m² for this one", "PdSe ends, before relaxing and in one cell of its face, in Pd₄, Pd₄Se₈ at 1.7 Å, Se₄ at 1.9 Å (the cut goes through a plane of Pd₈, and leaves it partly filled, with Pd₄)", "Ag₂ZnSnS₄ ends, before relaxing and in one cell of its face, in Ag, S₂ at 1.6 Å (the cut goes through a plane of Ag₂, and leaves it partly filled, with Ag)"], "other_endings": [], "bonding": "shortest distance across 2.35 Å (S–Pd, the film's atom first); contacts within 1.17 times their covalent radii and 0.7 Å of both atoms' shortest: S–Pd 4.4 per nm² at 2.35–2.48 Å, Ag–Se 6.6 per nm² at 2.57–3.06 Å, Ag–Pd 4.4 per nm² at 2.74–3.04 Å", "structure": {"cell_A": [[11.649, 0.0, 0.0], [0.0, 11.649, 0.0], [0.0, 0.0, 64.0]], "symbols": "Pd Pd Pd Pd Se Se Se Se Pd Pd Pd Pd Se Se Se Se Se Se Se Se Pd Pd Pd Pd Pd Pd Pd Pd Se Se Se Se Pd Pd Pd Pd Se Se Se Se Se Se Se Se Pd Pd Pd Pd Pd Pd Pd Pd Se Se Se Se Pd Pd Pd Pd Se Se Se Se Se Se Se Se Pd Pd Pd Pd Pd Pd Pd Pd Se Se Se Se Pd Pd Pd Pd Se Se Se Se Se Se Se Se Pd Pd Pd Pd Pd Pd Pd Pd Se Se Se Se Pd Pd Pd Pd Se Se Se Se Se Se Se Se Pd Pd Pd Pd Pd Pd Pd Pd Se Se Se Se Pd Pd Pd Pd Se Se Se Se Se Se Se Se Pd Pd Pd Pd Pd Pd Pd Pd Se Se Se Se Pd Pd Pd Pd Se Se Se Se Se Se Se Se Pd Pd Pd Pd Ag S S Zn Sn S S Ag Ag S S Zn Sn S S Ag Ag S S Zn Sn S S Ag Ag S S Zn Sn S S Ag Ag S S Zn Sn S S Ag Ag S S Zn Sn S S Ag Ag S S Zn Sn S S Ag Ag S S Zn Sn S S Ag Ag S S Zn Sn S S Ag Ag S S Zn Sn S S Ag Ag S S Zn Sn S S Ag Ag S S Zn Sn S S Ag Ag S S Zn Sn S S Ag Ag S S Zn Sn S S Ag Ag S S Zn Sn S S Ag Ag S S Zn Sn S S Ag Ag S S Zn Sn S S Ag Ag S S Zn Sn S S Ag Ag S S Zn Sn S S Ag Ag S S Zn Sn S S Ag", "substrate_atoms": 168, "positions_from_the_learned_potential_A": [[1.31, 11.26, 7.72], [10.36, 0.35, 7.71], [3.19, 8.98, 8.08], [8.45, 2.61, 8.07], [9.54, 10.09, 8.87], [2.1, 1.54, 8.87], [7.83, 4.78, 8.83], [3.82, 6.82, 8.85], [1.35, 7.05, 9.08], [7.15, 10.22, 9.16], [10.29, 4.55, 9.06], [4.48, 1.41, 9.18], [4.73, 10.58, 8.98], [10.53, 6.95, 8.8], [6.91, 1.04, 9.01], [1.12, 4.65, 8.8], [1.15, 9.5, 9.26], [10.49, 2.1, 9.25], [4.58, 3.84, 9.11], [7.07, 7.78, 9.11], [11.02, 10.09, 10.83], [0.62, 1.55, 10.83], [5.3, 7.3, 10.75], [6.36, 4.33, 10.75], [8.98, 7.45, 10.66], [2.67, 4.2, 10.66], [3.09, 9.99, 10.75], [8.55, 1.65, 10.76], [10.39, 2.06, 12.37], [1.26, 9.58, 12.36], [7.14, 7.87, 12.29], [4.52, 3.78, 12.29], [10.33, 4.51, 12.51], [4.52, 1.33, 12.46], [1.32, 7.13, 12.51], [7.12, 10.32, 12.47], [6.96, 1.12, 12.49], [1.12, 4.69, 12.47], [4.68, 10.52, 12.48], [10.53, 6.96, 12.47], [2.11, 1.28, 12.71], [9.54, 10.37, 12.71], [3.77, 7.1, 12.68], [7.88, 4.55, 12.68], [1.51, 11.12, 14.25], [10.14, 0.53, 14.25], [7.34, 6.35, 14.25], [4.31, 5.3, 14.25], [4.16, 8.95, 14.25], [7.48, 2.7, 14.25], [9.99, 8.52, 14.25], [1.66, 3.13, 14.25], [9.59, 10.37, 15.83], [2.06, 1.28, 15.83], [7.89, 4.54, 15.83], [3.76, 7.1, 15.83], [1.31, 7.14, 16.0], [7.14, 10.33, 16.0], [10.33, 4.51, 16.0], [4.51, 1.31, 16.0], [4.7, 10.52, 16.0], [10.52, 6.95, 16.0], [6.95, 1.12, 16.0], [1.12, 4.7, 16.0], [1.28, 9.59, 16.18], [10.37, 2.06, 16.18], [4.54, 3.76, 16.18], [7.1, 7.89, 16.18], [11.12, 10.14, 17.76], [0.53, 1.51, 17.76], [5.3, 7.34, 17.76], [6.35, 4.31, 17.76], [8.95, 7.48, 17.76], [2.7, 4.16, 17.76], [3.13, 9.99, 17.76], [8.52, 1.66, 17.76], [10.37, 2.06, 19.34], [1.28, 9.59, 19.34], [7.1, 7.89, 19.34], [4.54, 3.76, 19.34], [10.33, 4.51, 19.52], [4.51, 1.31, 19.52], [1.31, 7.14, 19.52], [7.14, 10.33, 19.52], [6.95, 1.12, 19.52], [1.12, 4.7, 19.52], [4.7, 10.52, 19.52], [10.52, 6.95, 19.52], [2.06, 1.28, 19.69], [9.59, 10.37, 19.69], [3.76, 7.1, 19.69], [7.89, 4.54, 19.69], [1.51, 11.12, 21.27], [10.14, 0.53, 21.27], [7.34, 6.35, 21.27], [4.31, 5.3, 21.27], [4.16, 8.95, 21.27], [7.48, 2.7, 21.27], [9.99, 8.52, 21.27], [1.66, 3.13, 21.27], [9.59, 10.37, 22.85], [2.06, 1.28, 22.85], [7.89, 4.54, 22.85], [3.76, 7.1, 22.85], [1.31, 7.14, 23.03], [7.14, 10.33, 23.03], [10.33, 4.51, 23.03], [4.51, 1.31, 23.03], [4.7, 10.52, 23.03], [10.52, 6.95, 23.03], [6.95, 1.12, 23.03], [1.12, 4.7, 23.03], [1.28, 9.59, 23.2], [10.37, 2.06, 23.2], [4.54, 3.76, 23.2], [7.1, 7.89, 23.2], [11.12, 10.14, 24.78], [0.53, 1.51, 24.78], [5.3, 7.34, 24.78], [6.35, 4.31, 24.78], [8.95, 7.48, 24.78], [2.7, 4.16, 24.78], [3.13, 9.99, 24.78], [8.52, 1.66, 24.78], [10.38, 2.03, 26.37], [1.28, 9.62, 26.36], [7.11, 7.88, 26.33], [4.53, 3.75, 26.35], [10.35, 4.47, 26.53], [4.51, 1.32, 26.53], [1.31, 7.18, 26.56], [7.14, 10.31, 26.59], [6.95, 1.09, 26.54], [1.14, 4.74, 26.55], [4.69, 10.54, 26.55], [10.52, 6.93, 26.56], [2.06, 1.34, 26.71], [9.59, 10.33, 26.73], [3.77, 7.18, 26.7], [7.91, 4.42, 26.66], [1.51, 11.15, 28.26], [10.1, 0.5, 28.31], [7.5, 6.31, 28.14], [4.1, 5.25, 28.23], [4.17, 9.0, 28.34], [7.45, 2.64, 28.31], [9.96, 8.48, 28.34], [1.66, 3.19, 28.33], [9.44, 10.35, 29.89], [2.07, 1.32, 29.85], [7.85, 4.51, 29.79], [3.77, 7.14, 29.83], [1.3, 7.08, 29.87], [6.98, 10.33, 29.82], [10.29, 4.52, 30.01], [4.5, 1.42, 30.07], [4.38, 10.58, 30.22], [10.53, 6.96, 30.2], [6.97, 1.15, 30.17], [1.08, 4.63, 30.22], [1.05, 9.55, 30.08], [10.3, 2.06, 30.24], [4.26, 3.85, 30.24], [7.32, 7.89, 30.0], [6.72, 7.54, 32.29], [5.79, 5.83, 30.38], [2.49, 10.2, 31.93], [8.69, 1.36, 31.97], [11.26, 5.66, 56.29], [10.54, 7.76, 55.74], [7.32, 5.9, 55.74], [8.92, 6.83, 54.31], [0.77, 8.0, 54.22], [9.51, 5.17, 52.79], [8.35, 8.49, 52.79], [10.09, 9.17, 51.06], [11.25, 5.68, 51.06], [7.12, 6.24, 49.33], [10.73, 7.45, 49.33], [0.77, 8.0, 47.86], [8.93, 6.83, 47.87], [8.32, 8.64, 46.4], [9.53, 5.03, 46.4], [11.25, 5.67, 44.67], [10.09, 9.17, 44.67], [10.61, 7.4, 42.94], [7.24, 6.28, 42.94], [8.93, 6.83, 41.47], [0.78, 8.0, 41.48], [9.49, 5.14, 40.01], [8.37, 8.52, 40.01], [10.09, 9.17, 38.28], [11.25, 5.68, 38.28], [7.13, 6.24, 36.55], [10.77, 7.49, 36.54], [0.84, 8.02, 35.06], [8.97, 6.8, 35.09], [8.4, 8.65, 33.58], [9.64, 5.1, 33.58], [7.55, 4.64, 32.34], [6.6, 7.99, 56.29], [5.88, 10.09, 55.74], [2.66, 8.23, 55.74], [4.27, 9.16, 54.31], [7.76, 10.32, 54.22], [4.85, 7.5, 52.79], [3.69, 10.82, 52.79], [5.43, 11.5, 51.06], [6.59, 8.01, 51.06], [2.46, 8.57, 49.33], [6.07, 9.78, 49.33], [7.76, 10.33, 47.86], [4.27, 9.16, 47.87], [3.66, 10.97, 46.4], [4.87, 7.36, 46.4], [6.59, 8.0, 44.67], [5.43, 11.5, 44.67], [5.95, 9.73, 42.94], [2.58, 8.61, 42.94], [4.27, 9.16, 41.47], [7.76, 10.33, 41.48], [4.83, 7.47, 40.01], [3.71, 10.85, 40.01], [5.43, 11.5, 38.28], [6.59, 8.01, 38.28], [2.48, 8.58, 36.59], [6.21, 9.82, 36.56], [7.89, 10.38, 35.06], [4.34, 9.18, 35.21], [3.84, 11.0, 33.71], [4.89, 7.32, 33.75], [2.82, 7.29, 32.25], [8.93, 1.0, 56.29], [8.21, 3.1, 55.74], [4.99, 1.24, 55.74], [6.6, 2.17, 54.31], [10.09, 3.34, 54.22], [7.18, 0.52, 52.79], [6.02, 3.83, 52.79], [7.76, 4.51, 51.06], [8.92, 1.02, 51.06], [4.79, 1.58, 49.33], [8.4, 2.79, 49.33], [10.09, 3.34, 47.86], [6.6, 2.17, 47.87], [5.99, 3.98, 46.4], [7.2, 0.37, 46.4], [8.92, 1.02, 44.67], [7.76, 4.51, 44.67], [8.28, 2.74, 42.94], [4.91, 1.62, 42.94], [6.6, 2.17, 41.47], [10.09, 3.34, 41.48], [7.16, 0.48, 40.01], [6.04, 3.86, 40.01], [7.76, 4.51, 38.28], [8.92, 1.02, 38.28], [4.75, 1.54, 36.58], [8.35, 2.76, 36.56], [10.0, 3.39, 35.07], [6.53, 2.18, 35.1], [5.66, 3.85, 33.67], [7.27, 0.42, 33.59], [5.96, 10.22, 32.37], [4.27, 3.33, 56.29], [3.55, 5.43, 55.74], [0.33, 3.57, 55.74], [1.94, 4.5, 54.31], [5.43, 5.67, 54.22], [2.52, 2.85, 52.79], [1.36, 6.16, 52.79], [3.1, 6.84, 51.06], [4.26, 3.35, 51.06], [0.13, 3.91, 49.33], [3.74, 5.12, 49.33], [5.43, 5.67, 47.86], [1.94, 4.5, 47.87], [1.33, 6.31, 46.4], [2.54, 2.7, 46.4], [4.26, 3.35, 44.67], [3.1, 6.84, 44.67], [3.62, 5.07, 42.94], [0.25, 3.95, 42.94], [1.94, 4.5, 41.47], [5.43, 5.67, 41.48], [2.5, 2.81, 40.01], [1.38, 6.19, 40.01], [3.1, 6.84, 38.28], [4.26, 3.35, 38.28], [0.06, 3.88, 36.54], [3.63, 5.08, 36.58], [5.4, 5.54, 35.18], [1.86, 4.49, 35.04], [1.09, 6.26, 33.63], [2.53, 2.73, 33.56], [0.75, 2.14, 31.93], [1.94, 10.32, 56.29], [1.22, 0.77, 55.74], [9.65, 10.56, 55.74], [11.25, 11.49, 54.31], [3.1, 1.01, 54.22], [0.19, 9.83, 52.79], [10.68, 1.5, 52.79], [0.77, 2.18, 51.06], [1.93, 10.34, 51.06], [9.45, 10.9, 49.33], [1.41, 0.46, 49.33], [3.1, 1.01, 47.86], [11.26, 11.49, 47.87], [10.65, 1.65, 46.4], [0.21, 9.69, 46.4], [1.93, 10.33, 44.67], [0.77, 2.18, 44.67], [1.29, 0.41, 42.94], [9.57, 10.94, 42.94], [11.26, 11.49, 41.47], [3.1, 1.01, 41.48], [0.17, 9.8, 40.01], [10.7, 1.53, 40.01], [0.77, 2.18, 38.28], [1.93, 10.34, 38.28], [9.57, 10.92, 36.51], [1.4, 0.47, 36.52], [3.06, 1.1, 35.06], [11.32, 11.52, 34.97], [10.47, 1.67, 33.54], [0.61, 9.8, 33.48], [10.39, 8.96, 32.02]], "relaxed_positions_A": [[1.31, 11.26, 7.72], [10.36, 0.35, 7.71], [3.19, 8.98, 8.08], [8.45, 2.61, 8.07], [9.54, 10.09, 8.87], [2.1, 1.54, 8.87], [7.83, 4.78, 8.83], [3.82, 6.82, 8.85], [1.35, 7.05, 9.08], [7.15, 10.22, 9.16], [10.29, 4.55, 9.06], [4.48, 1.41, 9.18], [4.73, 10.58, 8.98], [10.53, 6.95, 8.8], [6.91, 1.04, 9.01], [1.12, 4.65, 8.8], [1.15, 9.5, 9.26], [10.49, 2.1, 9.25], [4.58, 3.84, 9.11], [7.07, 7.78, 9.11], [11.02, 10.09, 10.83], [0.62, 1.55, 10.83], [5.3, 7.3, 10.75], [6.36, 4.33, 10.75], [8.98, 7.45, 10.66], [2.67, 4.2, 10.66], [3.09, 9.99, 10.75], [8.55, 1.65, 10.76], [10.39, 2.06, 12.37], [1.26, 9.58, 12.36], [7.14, 7.87, 12.29], [4.52, 3.78, 12.29], [10.33, 4.51, 12.51], [4.52, 1.33, 12.46], [1.32, 7.13, 12.51], [7.12, 10.32, 12.47], [6.96, 1.12, 12.49], [1.12, 4.69, 12.47], [4.68, 10.52, 12.48], [10.53, 6.96, 12.47], [2.11, 1.28, 12.71], [9.54, 10.37, 12.71], [3.77, 7.1, 12.68], [7.88, 4.55, 12.68], [1.51, 11.12, 14.25], [10.14, 0.53, 14.25], [7.34, 6.35, 14.25], [4.31, 5.3, 14.25], [4.16, 8.95, 14.25], [7.48, 2.7, 14.25], [9.99, 8.52, 14.25], [1.66, 3.13, 14.25], [9.59, 10.37, 15.83], [2.06, 1.28, 15.83], [7.89, 4.54, 15.83], [3.76, 7.1, 15.83], [1.31, 7.14, 16.0], [7.14, 10.33, 16.0], [10.33, 4.51, 16.0], [4.51, 1.31, 16.0], [4.7, 10.52, 16.0], [10.52, 6.95, 16.0], [6.95, 1.12, 16.0], [1.12, 4.7, 16.0], [1.28, 9.59, 16.18], [10.37, 2.06, 16.18], [4.54, 3.76, 16.18], [7.1, 7.89, 16.18], [11.12, 10.14, 17.76], [0.53, 1.51, 17.76], [5.3, 7.34, 17.76], [6.35, 4.31, 17.76], [8.95, 7.48, 17.76], [2.7, 4.16, 17.76], [3.13, 9.99, 17.76], [8.52, 1.66, 17.76], [10.37, 2.06, 19.34], [1.28, 9.59, 19.34], [7.1, 7.89, 19.34], [4.54, 3.76, 19.34], [10.33, 4.51, 19.52], [4.51, 1.31, 19.52], [1.31, 7.14, 19.52], [7.14, 10.33, 19.52], [6.95, 1.12, 19.52], [1.12, 4.7, 19.52], [4.7, 10.52, 19.52], [10.52, 6.95, 19.52], [2.06, 1.28, 19.69], [9.59, 10.37, 19.69], [3.76, 7.1, 19.69], [7.89, 4.54, 19.69], [1.51, 11.12, 21.27], [10.14, 0.53, 21.27], [7.34, 6.35, 21.27], [4.31, 5.3, 21.27], [4.16, 8.95, 21.27], [7.48, 2.7, 21.27], [9.99, 8.52, 21.27], [1.66, 3.13, 21.27], [9.59, 10.37, 22.85], [2.06, 1.28, 22.85], [7.89, 4.54, 22.85], [3.76, 7.1, 22.85], [1.31, 7.14, 23.03], [7.14, 10.33, 23.03], [10.33, 4.51, 23.03], [4.51, 1.31, 23.03], [4.7, 10.52, 23.03], [10.52, 6.95, 23.03], [6.95, 1.12, 23.03], [1.12, 4.7, 23.03], [1.28, 9.59, 23.2], [10.37, 2.06, 23.2], [4.54, 3.76, 23.2], [7.1, 7.89, 23.2], [11.12, 10.14, 24.78], [0.53, 1.51, 24.78], [5.3, 7.34, 24.78], [6.35, 4.31, 24.78], [8.95, 7.48, 24.78], [2.7, 4.16, 24.78], [3.13, 9.99, 24.78], [8.52, 1.66, 24.78], [10.38, 2.05, 26.38], [1.27, 9.61, 26.36], [7.11, 7.9, 26.32], [4.53, 3.75, 26.35], [10.35, 4.49, 26.55], [4.5, 1.32, 26.55], [1.3, 7.18, 26.55], [7.12, 10.33, 26.57], [6.94, 1.1, 26.54], [1.13, 4.73, 26.56], [4.68, 10.54, 26.57], [10.52, 6.95, 26.57], [2.06, 1.35, 26.74], [9.58, 10.34, 26.73], [3.76, 7.18, 26.71], [7.91, 4.43, 26.68], [1.53, 11.14, 28.28], [10.04, 0.53, 28.32], [7.5, 6.34, 28.14], [4.07, 5.25, 28.23], [4.14, 9.02, 28.36], [7.44, 2.62, 28.33], [9.92, 8.5, 28.35], [1.62, 3.2, 28.36], [9.35, 10.36, 29.87], [2.08, 1.32, 29.86], [7.8, 4.54, 29.78], [3.66, 7.11, 29.79], [1.21, 7.11, 29.96], [6.91, 10.36, 29.85], [10.24, 4.54, 30.02], [4.51, 1.4, 30.08], [4.32, 10.57, 30.27], [10.44, 7.0, 30.23], [6.97, 1.15, 30.2], [1.0, 4.65, 30.25], [0.99, 9.59, 30.12], [10.3, 2.08, 30.25], [4.25, 3.84, 30.24], [7.05, 7.9, 29.94], [6.72, 7.6, 32.27], [5.71, 5.81, 30.43], [2.46, 10.18, 31.97], [8.7, 1.36, 31.99], [11.28, 5.64, 56.34], [10.56, 7.74, 55.79], [7.34, 5.88, 55.78], [8.95, 6.81, 54.36], [0.79, 7.98, 54.26], [9.53, 5.16, 52.83], [8.37, 8.47, 52.83], [10.11, 9.15, 51.1], [11.27, 5.66, 51.1], [7.14, 6.22, 49.37], [10.75, 7.43, 49.37], [0.79, 7.98, 47.91], [8.95, 6.81, 47.91], [8.34, 8.62, 46.44], [9.55, 5.01, 46.44], [11.27, 5.66, 44.71], [10.11, 9.15, 44.71], [10.63, 7.38, 42.98], [7.26, 6.26, 42.98], [8.95, 6.81, 41.52], [0.8, 7.98, 41.52], [9.51, 5.12, 40.05], [8.39, 8.5, 40.05], [10.11, 9.15, 38.32], [11.27, 5.66, 38.32], [7.14, 6.21, 36.59], [10.78, 7.47, 36.56], [0.85, 7.97, 35.06], [8.98, 6.76, 35.13], [8.39, 8.62, 33.64], [9.64, 5.07, 33.59], [7.53, 4.67, 32.34], [6.62, 7.97, 56.34], [5.9, 10.07, 55.79], [2.68, 8.21, 55.78], [4.29, 9.14, 54.36], [7.78, 10.31, 54.26], [4.87, 7.49, 52.83], [3.71, 10.8, 52.83], [5.45, 11.48, 51.1], [6.61, 7.99, 51.1], [2.48, 8.55, 49.37], [6.09, 9.76, 49.37], [7.78, 10.31, 47.91], [4.29, 9.14, 47.91], [3.68, 10.95, 46.44], [4.89, 7.34, 46.44], [6.61, 7.98, 44.71], [5.45, 11.48, 44.71], [5.97, 9.71, 42.98], [2.6, 8.59, 42.98], [4.29, 9.14, 41.52], [7.78, 10.31, 41.52], [4.85, 7.45, 40.05], [3.73, 10.83, 40.05], [5.45, 11.48, 38.32], [6.61, 7.99, 38.32], [2.49, 8.55, 36.61], [6.23, 9.8, 36.61], [7.9, 10.36, 35.1], [4.36, 9.16, 35.26], [3.82, 10.97, 33.76], [4.95, 7.32, 33.79], [2.91, 7.25, 32.28], [8.95, 0.98, 56.34], [8.23, 3.08, 55.79], [5.01, 1.22, 55.78], [6.62, 2.16, 54.36], [10.11, 3.32, 54.26], [7.2, 0.5, 52.83], [6.04, 3.81, 52.83], [7.78, 4.49, 51.1], [8.94, 1.0, 51.1], [4.81, 1.56, 49.37], [8.42, 2.77, 49.37], [10.11, 3.32, 47.91], [6.62, 2.15, 47.91], [6.01, 3.96, 46.44], [7.22, 0.35, 46.44], [8.94, 1.0, 44.71], [7.78, 4.49, 44.71], [8.3, 2.72, 42.98], [4.93, 1.6, 42.98], [6.62, 2.16, 41.52], [10.11, 3.32, 41.52], [7.18, 0.46, 40.05], [6.06, 3.84, 40.05], [7.78, 4.49, 38.32], [8.94, 1.0, 38.32], [4.77, 1.52, 36.62], [8.39, 2.74, 36.59], [10.03, 3.37, 35.08], [6.55, 2.17, 35.15], [5.69, 3.82, 33.7], [7.29, 0.41, 33.64], [5.95, 10.27, 32.41], [4.29, 3.31, 56.34], [3.57, 5.41, 55.79], [0.35, 3.55, 55.78], [1.96, 4.48, 54.36], [5.45, 5.65, 54.26], [2.54, 2.83, 52.83], [1.38, 6.14, 52.83], [3.12, 6.82, 51.1], [4.28, 3.33, 51.1], [0.15, 3.89, 49.37], [3.76, 5.1, 49.37], [5.45, 5.65, 47.91], [1.96, 4.48, 47.91], [1.35, 6.29, 46.44], [2.56, 2.68, 46.44], [4.28, 3.33, 44.71], [3.12, 6.82, 44.71], [3.64, 5.05, 42.98], [0.27, 3.93, 42.98], [1.96, 4.49, 41.52], [5.45, 5.65, 41.52], [2.52, 2.79, 40.05], [1.4, 6.17, 40.05], [3.12, 6.82, 38.32], [4.28, 3.33, 38.32], [0.08, 3.86, 36.57], [3.67, 5.07, 36.61], [5.43, 5.52, 35.2], [1.89, 4.47, 35.08], [1.13, 6.23, 33.63], [2.56, 2.72, 33.61], [0.78, 2.18, 31.95], [1.96, 10.3, 56.34], [1.24, 0.75, 55.79], [9.67, 10.54, 55.78], [11.27, 11.47, 54.36], [3.12, 0.99, 54.26], [0.21, 9.81, 52.83], [10.7, 1.48, 52.83], [0.79, 2.16, 51.1], [1.95, 10.32, 51.1], [9.47, 10.88, 49.37], [1.43, 0.44, 49.37], [3.12, 0.99, 47.91], [11.28, 11.47, 47.91], [10.67, 1.63, 46.44], [0.23, 9.67, 46.44], [1.95, 10.31, 44.71], [0.79, 2.16, 44.71], [1.31, 0.39, 42.98], [9.59, 10.92, 42.98], [11.28, 11.47, 41.52], [3.13, 0.99, 41.52], [0.19, 9.78, 40.05], [10.72, 1.51, 40.05], [0.79, 2.16, 38.32], [1.95, 10.32, 38.32], [9.6, 10.88, 36.54], [1.41, 0.45, 36.56], [3.08, 1.09, 35.11], [11.34, 11.51, 35.0], [10.51, 1.65, 33.55], [0.57, 9.76, 33.51], [10.32, 9.05, 32.03]], "largest_force_eV_per_A": 0.017}, "notes_on_the_results": {"known_limit": "Our DFT code often warns that a k-mesh, which is shifted off Γ, lacks the crystal's symmetry. For 107 bulk crystals with that warning, the HSE06 gaps were within 0.1 eV of VASP's. Its effect on the slabs is untested. ", "warnings": ["Alone, the slab of PdSe has states deep in its gap, as a face that isn't fully reconstructed does. Its bare levels, the dipole and the work may therefore be far from a real surface's, and so may the line-up where the crystals hardly bond.", "Ag₂ZnSnS₄'s bare levels, and so the dipole, are those of its partly filled plane, and may be far from a real surface's. So may the line-up, where the crystals hardly bond.", "The joined cell has next to no gap in r²SCAN, so the offsets depend on how the states there are filled.", "The joined cell has rearranged, moving an atom of Pd in PdSe by 2.1 Å and an atom of Ag in Ag₂ZnSnS₄ by 1.4 Å, and another search could end elsewhere.", "The crystals have begun to react or mix, and the values include that. These atoms have lost at least half of their shortest bonds to their own crystal, and are bonded to the other: 1 Pd of PdSe (from Se to S).", "Alone, the slab of PdSe has rearranged, moving an atom of Pd by 2.1 Å, much as in the joined cell. Its bare levels are that slab's, and the work is measured against it."]}, "run_times": ["structure search with the learned potential PET-MAD and D3 (328 atoms): 1,040 s on 16 vCPUs (AMD EPYC).", "r²SCAN+rVV10 potentials and edges of a bulk crystal in our DFT code, 2 runs (8 to 48 atoms): 5 to 15 s each on 16 vCPUs (AMD EPYC).", "HSE06 band edges of a bulk crystal in our DFT code (48 atoms): 32 s on 60 vCPUs (AMD EPYC).", "HSE06 band edges of a bulk crystal in our DFT code (8 atoms): 12 s on 16 vCPUs (AMD EPYC).", "r²SCAN+rVV10 relaxation of a slab in our DFT code (328 atoms): 4,073 s on 60 vCPUs (Intel Xeon).", "r²SCAN+rVV10 single point of a slab in our DFT code (328 atoms): 567 s on 60 vCPUs (Intel Xeon).", "r²SCAN+rVV10 relaxation of a slab in our DFT code, 2 runs (160 to 168 atoms): 180 to 820 s each on 16 vCPUs (Intel Xeon).", "r²SCAN+rVV10 single point of a slab in our DFT code, 2 runs (160 to 168 atoms): 198 to 253 s each on 16 vCPUs (Intel Xeon)."]}